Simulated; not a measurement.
{"formula": "Sn3O4", "space_group": "P4_2/mbc", "property": "effective masses", "method": {"name": "r²SCAN without spin–orbit coupling or phonons, as the bare bands' conductivity masses, averaged over each edge's carriers at 300 K", "program": "The DFT code and BoltzTraP2 26.3.1", "known_error": "In our tests against HSE06 with spin–orbit coupling, r²SCAN's mean masses were 8% off for the electrons of 12 semiconductors and 13% off for the holes of nine, which were mostly too light."}, "notes": ["A carrier's mass is the harmonic mean over directions.", "The distance to the next band is the least at one k-point, among the states within 0.1 eV of the edge.", "The remaining notes are on the crystal's structure and ground state.", "The gap in r²SCAN is typically 20 to 30% too narrow, by our tests."], "values": {"electron_mass_mₑ": 0.35, "electron_masses_by_direction_mₑ": {"in the ab plane": 0.33, "along c": 0.4}, "electron_density_of_states_mass_mₑ": 0.34, "effective_density_of_conduction_states_at_300_K_per_cm3": 5e+18, "conduction_bottom_at": "Γ", "distance_to_the_next_conduction_band_eV": 0.31, "hole_mass_mₑ": 1.5, "hole_masses_by_direction_mₑ": {"in the ab plane": 1.5, "along c": 1.4}, "hole_density_of_states_mass_mₑ": 3.0, "effective_density_of_valence_states_at_300_K_per_cm3": 1.3e+20, "valence_top_at": "M", "distance_to_the_next_valence_band_eV": 0.0}, "structure": {"cell": {"a": 8.679, "c": 6.221}, "sites": [["Sn", "4d", 0, 0.5, 0.25], ["Sn", "8h", 0.1482, 0.1657, 0], ["O", "8g", 0.3314, 0.8314, 0.25], ["O", "8h", 0.1002, 0.6245, 0]], "relaxed_in": "r²SCAN", "starting_structure": "a guess, made by putting other elements into another crystal's structure, and relaxing or resizing it with learned potentials"}, "ground_state": {"method": "r²SCAN", "program": "dft", "energy_above_hull_meV_per_atom": 38, "magnetic_order": "none"}, "notes_on_the_results": {"notes": ["Two bands meet at the valence top.", "The remaining notes are on the crystal's structure and ground state.", "The crystal's relaxation began in space group Pbam with 28 atoms in the primitive cell, and ended within 0.03 Å of the higher symmetry of space group P4_2/mbc."]}, "run_times": {"this_property": ["r²SCAN single point with band energies, 6 runs (28 atoms, 24 k-points): from 13 s (bands at 30 k-points) to 58 s (bands at 320 k-points) on 16 vCPUs (AMD EPYC), summing to 3.8 min.", "r²SCAN single point with band energies (28 atoms, 24 k-points, bands at 1 k-point): 21 s on 4 vCPUs (AMD EPYC).", "BoltzTraP2, band interpolation and Boltzmann transport (28 atoms, 6 bands, 681 irreducible k-points): 11 s on 4 vCPUs (Intel Xeon).", "Together these used 63 vCPU-minutes."]}}